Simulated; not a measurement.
{"formula": "BaPt4Sb6", "space_group": "C2/c", "property": "orbital make-up of the electronic states", "method": {"name": "r²SCAN+rVV10, with Löwdin's projections of the states", "program": "our DFT code", "known_error": "In our tests on 61 crystals, our DFT code and VASP agreed within 0.05 eV on a centre and 1 point on a share nine times in ten, but another choice of orbitals often changes a share by 10 to 60% of itself, and typically moves a centre by 0.1 eV, or by 0.3 for an early metal's d and 0.7 for a metal's p."}, "notes": ["Our DFT code projects the states on free atoms' orbitals, made orthogonal by Löwdin's method, and our own script averages over energy, so counts and shares are approximate.", "A shell's centre is the mean energy of the middle 80% of its filled states, over all its element's atoms, and its marks are the means around their 10% and 90% points. Its count includes its share of the bonds, so a formally empty shell has one too.", "Energies are from the valence-band top, and states are counted down to −12 eV, or −17 for Ba 5p, Sb 5s and Sb 5p. A shell may have gaps between its marks, so its centre is a mean and needn't be a level. Weight in a distant band can pull a mark far out, and the centre too.", "The shares of the highest filled and the lowest empty state are means over any states that are degenerate with them. Those within 0.3 eV can differ, since a flatter band nearby can outweigh that state.", "The rest of the states lies in shells that aren't named, such as most elements' outer s, or in no orbital, as between the atoms. Most metals' empty p shells aren't projected on, so their neighbours' counts and shares take in part of that weight.", "The empty d shell of Ba is projected on for the shares, and not for the counts.", "The d shell of Ba is wide enough to take in part of the neighbours' states, so its weight in the filled states can be too high.", "These states are calculated without spin–orbit coupling, which would split Ba 5p, Pt 5d and Sb 5p, and could mix or swap the make-up of the band edges.", "The remaining notes are on the crystal's structure and ground state.", "The ground state's band edges weren't searched for again with spin–orbit coupling, so its gap with that may be too wide. The ground state's two gaps alone don't show whether spin–orbit coupling has inverted the bands.", "Without spin–orbit coupling, a narrow gap in r²SCAN+rVV10 of a compound of Sb, Te, Hg or Tl can be too wide as well as too narrow."], "values": {"filled_shells": {"Ba 5p": {"electrons_per_atom": 6.0, "centre_eV": -13.8, "lower_mark_eV": -13.9, "upper_mark_eV": -13.3}, "Pt 5d": {"electrons_per_atom": 9.1, "centre_eV": -3.62, "lower_mark_eV": -5.5, "upper_mark_eV": -2.3}, "Sb 5s": {"electrons_per_atom": 1.7, "centre_eV": -9.68, "lower_mark_eV": -11.7, "upper_mark_eV": -4.2}, "Sb 5p": {"electrons_per_atom": 3.4, "centre_eV": -3.52, "lower_mark_eV": -7.0, "upper_mark_eV": -0.9}}, "shares_within_0.3_eV_of_the_valence_band_top_percent": {"Sb 5p": 74, "Pt 5d": 11, "Sb 5s": 4, "Ba 5d": 1, "the rest": 10}, "shares_within_0.3_eV_of_the_conduction_band_bottom_percent": {"Sb 5p": 34, "Pt 5d": 28, "Sb 5s": 16, "Ba 5d": 6, "the rest": 16}, "shares_of_the_highest_filled_state_percent": {"Sb 5p": 73, "Pt 5d": 10, "Sb 5s": 2, "Ba 5d": 1, "the rest": 14}, "shares_of_the_lowest_empty_state_percent": {"Sb 5p": 30, "Pt 5d": 22, "Sb 5s": 15, "Ba 5d": 7, "the rest": 26}}, "structure": {"cell": {"a": 9.345, "b": 8.935, "c": 12.933, "beta": 91.26}, "sites": [["Ba", "4e", 0, 0.1001, 0.25], ["Pt", "4a", 0, 0, 0], ["Pt", "4b", 0, 0.5, 0], ["Pt", "8f", 0.215, 0.2095, 0.7506], ["Sb", "8f", 0.1228, 0.4808, 0.6879], ["Sb", "8f", 0.1229, 0.2456, 0.9407], ["Sb", "8f", 0.2483, 0.3809, 0.44]], "relaxed_in": "r²SCAN+rVV10", "starting_structure": "a guess, made by putting other elements into another crystal's structure, and relaxing or resizing it with learned potentials"}, "ground_state": {"method": "r²SCAN+rVV10", "program": "our DFT code", "energy_above_hull_meV_per_atom": 0, "magnetic_order": "none"}, "notes_on_the_results": {"notes": ["The highest energy at which Ba 5p holds most of the states is −13.72 eV, and the next band begins 0.95 eV above that."]}, "run_times": {"this_property": ["Our DFT code, r²SCAN+rVV10 single point with density of states, 2 runs (22 atoms, 75 k-points, 405-point k-mesh for the density of states): 93 s to 2.5 min each on 16 vCPUs (Intel Xeon).", "Of these, the runs added for the analysis of the shells (methods run: r²SCAN+rVV10) used 25 vCPU-minutes.", "Of these, the runs added for the analysis of the band edges (methods run: r²SCAN+rVV10) used 39 vCPU-minutes.", "A calculation may also rest on runs that weren't added for it."]}}